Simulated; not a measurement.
{"film": "amorphous In–W oxide (In:W = 5:1)", "defect": "an oxygen vacancy", "series": "Oxygen vacancies in amorphous In–W oxide (In:W = 5:1), from site to site", "method": "Plane-wave PAW DFT in our DFT code, at the one k-point (¼, ¼, ¼) and at the film's own fixed lattice. r²SCAN found the structures, with the middle of a smooth cutoff at 330 eV in the searches and then at 540 eV. HSE06, DD-PBE0 and HISS are single points at those structures, at 510 eV. DD-PBE0 has 1/ε∞ = 0.258 of exact exchange, by the film's calculated ε∞, and HISS is a double range-separated hybrid. An even number of electrons was relaxed without spin, and then tested for a lower magnetic state in r²SCAN, but in the hybrids' single points only at saddles with a narrow gap, and where W has about a fifth or more of r²SCAN's highest filled level. \"HSE06, relaxed\" is no single point, but has each structure converged again in HSE06. At each charge DFT relaxed starting structures about the site, and for a full shell that stayed there a learned potential proposed more. The lowest form at the site was taken, which needn't be the lowest in the cell. Where hops were searched, it then settled, step by step, into any lower minimum that it reaches with its electrons kept, either over less than 0.2 eV or, if that minimum is no hop away, by a way no higher than its lowest hop. Values are for the settled form unless they say otherwise. No search was made for single electrons on one or two W ions, which r²SCAN may not hold. A vacancy lies at that O site of the perfect film which is left over when all O are matched to those by the least movement, so it can move while trapped electrons stay on some of the same metals. An ionised one often settles at another site, and its main level then includes that move. Annealing, which wasn't done, would let an ionised one find lower sites and the glass close up further about it, and so raise its levels. Where no other start held two electrons, some moved metals or an O by 1 to 3 Å to make room for them, and how fast such a form arises is unknown. A hop moves an O or H by over 1.5 Å to another site, or changes what an H is bonded to. It keeps any trapped electrons at every minimum and saddle on its way, and in r²SCAN has a barrier back of at least 0.15 eV. Its barrier is r²SCAN's highest saddle over the start, with no zero-point energy or correction for images. Where it has several, those within 0.1 eV of that one were tested too, and some lower ones, as where its prefactor is large. Its rate adds the waiting time over any of them that lengthens the wait by a quarter or more in some method. An untested one may still be the slowest. A rate is along that one way, and counts no time in any minimum but the start. A hop's end may fall further. A single hop may be undone, so these aren't the activation energies of diffusion. Climbing-image nudged elastic bands (NEBs) ran towards the likeliest neighbouring minima. A saddle was sought at each hump, and any that converged was relaxed down both sides, until saddles, or NEBs with no hump, joined the two ends, or a few rounds had run. The lowest hops found are given, with each sort of end in turn. Rates are from harmonic transition-state theory with quantum modes and no thermal expansion, times Skodje and Truhlar's tunnelling factor for a parabolic barrier. A prefactor is one saddle's rate divided by exp(−barrier/kT), so it includes the zero-point energy, which the barrier leaves out. Every method's rate has r²SCAN's prefactor, in which any other mode within 15 cm⁻¹ of zero counts as 15. The modes are the whole cell's, at the lower cutoff. Structures and charges are r²SCAN's. A metal counts as bonded to O and to H within 2.65 and 2.45 Å for In and 2.55 and 2.25 Å for W. A bond to O is broken or made if it passes that by 0.15 Å on both sides. Coordinates are in Å from the O, the vacant site, the H or the middle of two H.", "film's_making": "The film is modelled by 6 cubic and periodic cells of 165 atoms, with no surface and no hydrogen of their own. They're fully oxidised (In at +3, W at +6), so no cation dopes them, and they have no carriers. A learned potential cooled each from a melt, at 30 K/ps from 1,900 to 700 K, at no pressure. Its cations began mixed at random, and cells so small can't show whether they would separate. r²SCAN relaxed the cells to zero pressure, though a cube keeps a shear stress, mostly of 1 to 2 GPa, and aged them: it put a vacancy (neutral, and +2) or a proton at each O, or a hydride beside each metal atom, relaxed, undid that and relaxed again, and kept forms that were over 0.04 eV lower with no O–O or metal–metal bond. A wider search can still find lower ones. A sputtered or ALD film isn't made so, and its structure may differ.", "known_errors": "A random sample of defects was repeated, across some tens of amorphous oxides of In or Sn with various other cations. At the same structures, 55 r²SCAN barriers differed in VASP by 0.04 eV (root mean square; 5% of their mean). Against the RPA at the same structures, 227 barriers differed by 14% of their mean in r²SCAN, 8% in HSE06, 7% in DD-PBE0 and 18% in HISS (root mean squares). On average r²SCAN's were 7% lower, and HISS's 7% higher. The following tests are of the same methods in amorphous In–Ga–Zn oxides, and not in this film. At 34 sites r²SCAN's search was repeated with twice the effort and another seed. Of their 50 lowest barriers, 37 stayed within 0.05 eV. The rest moved by a median of 24%, and three several-fold, mostly as the defect began in another form. At the full cutoff and with opposite finite differences, 12 hops' r²SCAN prefactors moved by 0.08 of a decade (root mean square; 20%), but the harmonic approximation itself wasn't tested. Converged again in cells eight times as large, in r²SCAN at the lower cutoff, 61 barriers moved by 0.10 eV (root mean square; 12% of their mean), and most where the defect rearranges the film widely. Nine more had saddles whose filled level lay over r²SCAN's conduction edge or within 0.3 eV of it, and at least four of those ionised. Even with their electrons kept at the defect, the nine fell by 25% on average (17% in HSE06 at those structures), and two by over 75%. ", "lab_check": "Nothing that this method gives for defects in this film has been checked against measurements. Against six measured amorphous oxides with Sn or Mg, HSE06's gaps were on average 31% too narrow, and HISS's and DD-PBE0's 12 and 15% off (root mean squares). What follows is of the same method in oxides of In, Ga and Zn alone. We found no measured barrier or rate that is known to be this defect's, so these values are unchecked. Models of films' anneals and transistors' drift that were built on like calculations have missed their tests against measurements.", "cell": {"atoms": "In50 W10 O105", "side_Å": 13.16, "film's_density_g/cm³": 6.73}, "site": "cell 4, site 128 (In4), an O that was chosen at random, apart from its cell's others, but its defect then led to a lower form of the cell, in which it needn't be a typical one", "charges": [{"charge": "+2", "start": {"vacant_O_site_in_the_perfect_film": {"its_metals_(and_how_many_O_each_has)": "In at 2.02 Å (5 O), In at 2.14 Å (6 O), In at 2.16 Å (6 O), In at 2.34 Å (5 O)", "Bader_charge_e": -1.3, "electron's_potential_energy_over_the_mean_at_O_eV": 0.23}}, "search": "11 relaxations at neighbouring places, 19 NEBs and 17 saddles", "hops": [{"hop": "the vacancy moves", "saddles_on_the_way": 1, "film's_change": {"furthest_move": "O by 2.01 Å", "move_over_0.5_Å": "4 O and 1 In", "bonds_broken": "4 In–O", "bonds_made": "1 In–O"}, "saddle": {"its_unstable_mode_moves_most": "O", "moving_O's_metals": "In at 2.03 Å (5 O), In at 2.13 Å (6 O)", "atoms_within_3.5_Å_of_the_moving_O_xyz": "O 0.00 0.00 0.00; In 0.05 -0.95 -1.80; In 0.08 2.10 0.36; O 0.08 1.12 2.53; In 1.07 -0.74 2.47; In -1.63 -2.14 0.88; O -0.10 -2.82 -0.52; O -1.94 2.00 1.02; O -2.21 -0.39 2.06; O 0.89 0.79 -2.84; O 0.06 -2.43 2.02; In -3.13 0.54 0.19; O -2.84 -1.32 -0.64; O 2.18 2.45 0.78; O 2.48 -2.08 1.05; O -0.20 3.17 -1.43", "imaginary_wavenumber_cm⁻¹": 60}, "end": {"metals_about_the_emptied_site": "In4"}, "end_over_the_start_eV": {"r²SCAN": 0.15, "HSE06": 0.07, "DD-PBE0": 0.06, "HISS": -0.04, "HSE06, relaxed": 0.05}, "barrier_eV": {"r²SCAN": 0.47, "HSE06": 0.46, "DD-PBE0": 0.46, "HISS": 0.49, "HSE06, relaxed": 0.44}, "barrier's_range_across_methods": {"eV": 0.05, "percent_of_their_mean": 10}, "zero-point_change_eV": -0.01, "rates": {"100 °C": {"prefactor_THz": 36.0, "log10_of_the_rate_per_second": {"r²SCAN": 7.2, "HSE06": 7.4, "DD-PBE0": 7.3, "HISS": 7.0, "HSE06, relaxed": 7.6}, "range_in_decades": 0.6}, "250 °C": {"prefactor_THz": 38.0, "log10_of_the_rate_per_second": {"r²SCAN": 9.1, "HSE06": 9.2, "DD-PBE0": 9.1, "HISS": 8.9, "HSE06, relaxed": 9.3}, "range_in_decades": 0.4}, "400 °C": {"prefactor_THz": 39.0, "log10_of_the_rate_per_second": {"r²SCAN": 10.1, "HSE06": 10.2, "DD-PBE0": 10.1, "HISS": 10.0, "HSE06, relaxed": 10.3}, "range_in_decades": 0.3}}}, {"hop": "the vacancy moves", "saddles_on_the_way": 1, "film's_change": {"furthest_move": "O by 2.26 Å", "move_over_0.5_Å": "2 O and 2 In", "bonds_broken": "7 In–O", "bonds_made": "5 In–O"}, "saddle": {"its_unstable_mode_moves_most": "O", "moving_O's_metals": "In at 2.00 Å (5 O), In at 2.06 Å (5 O), In at 2.60 Å (6 O)", "atoms_within_3.5_Å_of_the_moving_O_xyz": "O 0.00 0.00 0.00; In -0.71 1.86 0.08; In 0.05 -1.54 1.37; In -2.19 -0.73 -1.18; O -1.36 -2.32 -0.16; O -1.37 0.88 -2.20; In 2.63 -0.87 -0.96; O 1.50 -2.55 0.11; O 1.25 -1.10 -2.47; O 1.03 -0.21 2.79; In 0.13 -2.81 -1.50; O -0.19 2.64 1.89", "imaginary_wavenumber_cm⁻¹": 113}, "end": {"metals_about_the_emptied_site": "In3"}, "end_over_the_start_eV": {"r²SCAN": -0.57, "HSE06": -0.63, "DD-PBE0": -0.63, "HISS": -0.7, "HSE06, relaxed": -0.65}, "barrier_eV": {"r²SCAN": 0.47, "HSE06": 0.46, "DD-PBE0": 0.46, "HISS": 0.51, "HSE06, relaxed": 0.45}, "barrier's_range_across_methods": {"eV": 0.06, "percent_of_their_mean": 12}, "zero-point_change_eV": 0.0, "rates": {"100 °C": {"prefactor_THz": 2.1, "log10_of_the_rate_per_second": {"r²SCAN": 5.9, "HSE06": 6.1, "DD-PBE0": 6.1, "HISS": 5.5, "HSE06, relaxed": 6.3}, "range_in_decades": 0.8}, "250 °C": {"prefactor_THz": 2.2, "log10_of_the_rate_per_second": {"r²SCAN": 7.8, "HSE06": 7.9, "DD-PBE0": 7.9, "HISS": 7.5, "HSE06, relaxed": 8.0}, "range_in_decades": 0.5}, "400 °C": {"prefactor_THz": 2.3, "log10_of_the_rate_per_second": {"r²SCAN": 8.8, "HSE06": 8.9, "DD-PBE0": 8.9, "HISS": 8.6, "HSE06, relaxed": 9.0}, "range_in_decades": 0.4}}}, {"hop": "the vacancy moves", "saddles_on_the_way": 2, "film's_change": {"furthest_move": "O by 2.52 Å", "move_over_0.5_Å": "5 O and 4 In", "bonds_broken": "5 In–O and 1 W–O", "bonds_made": "4 In–O"}, "saddle": {"its_unstable_mode_moves_most": "O", "moving_O's_metals": "In at 2.00 Å (4 O), In at 2.11 Å (6 O)", "atoms_within_3.5_Å_of_the_moving_O_xyz": "O 0.00 0.00 0.00; In -1.43 -0.38 -1.34; In 1.72 1.22 0.11; O 1.45 0.04 2.09; W -0.32 0.10 2.62; O -1.08 -1.46 2.08; In -0.30 -2.86 0.60; O 2.87 -0.50 -0.61; O -1.91 -2.22 -0.59; O 1.31 2.28 -1.72; O -2.73 1.22 -1.31; O -2.08 0.82 2.39; In 1.94 -1.58 -2.13", "imaginary_wavenumber_cm⁻¹": 114}, "end": {"metals_about_the_emptied_site": "In2W"}, "end_over_the_start_eV": {"r²SCAN": -0.41, "HSE06": -0.42, "DD-PBE0": -0.42, "HISS": -0.36, "HSE06, relaxed": -0.44}, "barrier_eV": {"r²SCAN": 0.86, "HSE06": 0.96, "DD-PBE0": 0.96, "HISS": 1.13, "HSE06, relaxed": 0.91}, "barrier's_range_across_methods": {"eV": 0.27, "percent_of_their_mean": 28}, "zero-point_change_eV": -0.02, "rates": {"100 °C": {"prefactor_THz": 21.0, "log10_of_the_rate_per_second": {"r²SCAN": 1.7, "HSE06": 0.4, "DD-PBE0": 0.3, "HISS": -1.9, "HSE06, relaxed": 1.1}, "range_in_decades": 3.7}, "250 °C": {"prefactor_THz": 21.0, "log10_of_the_rate_per_second": {"r²SCAN": 5.0, "HSE06": 4.1, "DD-PBE0": 4.1, "HISS": 2.4, "HSE06, relaxed": 4.6}, "range_in_decades": 2.6}, "400 °C": {"prefactor_THz": 21.0, "log10_of_the_rate_per_second": {"r²SCAN": 6.9, "HSE06": 6.2, "DD-PBE0": 6.1, "HISS": 4.9, "HSE06, relaxed": 6.6}, "range_in_decades": 2.0}}}]}, {"charge": "0", "start": {"vacant_O_site_in_the_perfect_film": {"its_metals_(and_how_many_O_each_has)": "In at 2.02 Å (5 O), In at 2.14 Å (6 O), In at 2.16 Å (6 O), In at 2.34 Å (5 O)", "Bader_charge_e": -1.3, "electron's_potential_energy_over_the_mean_at_O_eV": 0.23}, "trapped_electrons": {"of_the_highest_filled_level": "In with 4 O has 27% (and gains 0.82 e), In with 5 O has 9% (and gains 0.26 e)", "closest_of_those_metals": "In–In at 3.00 Å, against 3.63 in the perfect film"}}, "search": "12 relaxations at neighbouring places, 18 NEBs and 17 saddles, after pooling with another search in this cell", "ionising": "It can give electrons to the conduction band. In r²SCAN the lowest such way found has its top 0.67 eV over the start. That is only an upper bound, and has no rate, since the band lies well over its true edge at this k-point. That way is lower than any hop that was found at this charge, so in r²SCAN it would probably ionise first.", "hops": [{"hop": "the vacancy moves", "saddles_on_the_way": 1, "film's_change": {"furthest_move": "O by 2.18 Å", "move_over_0.5_Å": "4 O and 2 In", "bonds_broken": "3 In–O and 1 W–O", "bonds_made": "5 In–O"}, "saddle": {"its_unstable_mode_moves_most": "O", "moving_O's_metals": "In at 1.97 Å (5 O), In at 2.06 Å (5 O), In at 2.25 Å (6 O)", "atoms_within_3.5_Å_of_the_moving_O_xyz": "O 0.00 0.00 0.00; In -0.09 1.95 -0.27; In 0.39 -1.73 1.05; In -1.51 -0.70 -1.52; O -0.82 -2.46 -0.58; O -0.64 1.00 -2.44; In -2.08 -0.31 1.98; O -3.08 -0.29 -0.09; O 1.74 -0.17 2.56; O 0.43 2.68 1.59; O 2.01 -2.54 -0.09; O 1.79 -1.06 -2.65; O -2.08 2.60 -0.63", "imaginary_wavenumber_cm⁻¹": 137}, "end": {"trapped_electrons": {"of_the_highest_filled_level": "In with 4 O has 23% (and gains 0.68 e), In with 5 O has 10% (and gains 0.24 e)", "closest_of_those_metals": "In–In at 3.12 Å, against 3.89 in the perfect film"}, "metals_about_the_emptied_site": "In3"}, "end_over_the_start_eV": {"r²SCAN": 0.87, "HSE06": 0.81, "DD-PBE0": 0.82, "HISS": 0.89, "HSE06, relaxed": 0.75}, "barrier_eV": {"r²SCAN": 1.34, "HSE06": 1.35, "DD-PBE0": 1.37, "HISS": 1.52, "HSE06, relaxed": 1.32}, "barrier's_range_across_methods": {"eV": 0.19, "percent_of_their_mean": 14}, "zero-point_change_eV": 0.0, "rates": {"100 °C": {"prefactor_THz": 33.0, "log10_of_the_rate_per_second": {"r²SCAN": -4.5, "HSE06": -4.7, "DD-PBE0": -4.9, "HISS": -7.0, "HSE06, relaxed": -4.4}, "range_in_decades": 2.6}, "250 °C": {"prefactor_THz": 37.0, "log10_of_the_rate_per_second": {"r²SCAN": 0.7, "HSE06": 0.6, "DD-PBE0": 0.4, "HISS": -1.0, "HSE06, relaxed": 0.8}, "range_in_decades": 1.9}, "400 °C": {"prefactor_THz": 40.0, "log10_of_the_rate_per_second": {"r²SCAN": 3.6, "HSE06": 3.5, "DD-PBE0": 3.4, "HISS": 2.2, "HSE06, relaxed": 3.7}, "range_in_decades": 1.4}}}, {"hop": "the vacancy moves", "saddles_on_the_way": 2, "film's_change": {"furthest_move": "O by 2.47 Å", "move_over_0.5_Å": "2 O and 3 In", "bonds_broken": "6 In–O", "bonds_made": "6 In–O"}, "saddle": {"its_unstable_mode_moves_most": "O", "moving_O's_metals": "In at 2.08 Å (4 O), In at 2.10 Å (5 O), In at 2.28 Å (6 O)", "atoms_within_3.5_Å_of_the_moving_O_xyz": "O 0.00 0.00 0.00; In 0.12 -0.17 2.07; In 0.61 -1.02 -1.73; In -1.70 1.49 -0.27; O -1.40 1.26 1.89; O 0.32 2.52 -0.81; In 2.22 1.51 -0.45; O 1.80 -2.24 -0.62; In -2.15 -1.79 -1.13; O 1.64 0.66 -2.48; O -0.43 -2.11 2.54; O -1.08 -1.13 -3.03", "imaginary_wavenumber_cm⁻¹": 198}, "end": {"trapped_electrons": {"of_the_highest_filled_level": "In with 4 O has 14% (and gains 0.49 e), In with 4 O has 14% (and gains 0.48 e)", "closest_of_those_metals": "In–In at 2.74 Å, against 3.06 in the perfect film"}, "metals_about_the_emptied_site": "In4"}, "end_over_the_start_eV": {"r²SCAN": 0.26, "HSE06": 0.11, "DD-PBE0": 0.1, "HISS": -0.08}, "barrier_eV": {"r²SCAN": 1.66, "HSE06": 1.69, "DD-PBE0": 1.76, "HISS": 1.85, "HSE06, relaxed": 1.59}, "barrier's_range_across_methods": {"eV": 0.26, "percent_of_their_mean": 15}, "zero-point_change_eV": -0.05, "rates": {"100 °C": {"prefactor_THz": 1100.0, "log10_of_the_rate_per_second": {"HSE06": -7.8, "DD-PBE0": -8.7, "HISS": -10.0, "HSE06, relaxed": -6.4}, "range_in_decades": 3.6}, "250 °C": {"prefactor_THz": 1000.0, "log10_of_the_rate_per_second": {"HSE06": -1.3, "DD-PBE0": -1.9, "HISS": -2.8, "HSE06, relaxed": -0.3}, "range_in_decades": 2.5}, "400 °C": {"prefactor_THz": 970.0, "log10_of_the_rate_per_second": {"HSE06": 2.3, "DD-PBE0": 1.8, "HISS": 1.1, "HSE06, relaxed": 3.1}, "range_in_decades": 2.0}}, "notes": ["At the saddle, in r²SCAN, the highest filled level lies over the conduction edge or within 0.3 eV of it, so in a larger cell the band may take its electrons.", "At the end, relaxing in HSE06 led to another structure, with a move of 0.5 Å, so that has no value."]}], "notes": ["The search went on past any minimum in which its electrons stayed on the same two metals, or in the same lone pair of a Sn, Sb or Ge, and counted that as its own site."]}], "note_on_the_runs": "A run of rough relaxations has up to four, with the time of all and the steps of the longest.", "run_times": ["rough r²SCAN relaxations of a search, in our DFT code, 20 runs (164 atoms): 345 to 1,235 s each on 4 vCPUs (AMD EPYC, Intel Xeon).", "rough r²SCAN bands, with their saddles and descents, in our DFT code, 124 runs (164 atoms): 163 to 4,711 s each on 4 vCPUs (AMD EPYC, AMD EPYC 9755, Intel Xeon).", "r²SCAN saddle search and single point, in our DFT code, 6 runs (164 atoms): 409 to 874 s each on 8 vCPUs (AMD EPYC 9755, Intel Xeon).", "single points in HSE06, DD-PBE0, HISS, with the search for lower states, in our DFT code, 10 runs (164 atoms): 43 to 156 s each on one H100.", "HSE06 saddle search and single point, in our DFT code, 5 runs (164 atoms): 37 to 80 s each on one H100.", "r²SCAN relaxation and single point, in our DFT code, 5 runs (164 atoms): 409 to 627 s each on 8 vCPUs (AMD EPYC 9755, Intel Xeon).", "HSE06 relaxation and single point, in our DFT code, 5 runs (164 atoms): 25 to 45 s each on one H100.", "the whole cell's rough r²SCAN force constants, by finite differences, in our DFT code, 7 runs (164 atoms): 170 to 185 s each on one H100.", "a rough r²SCAN saddle and its descents, in our DFT code (164 atoms): 623 s on 4 vCPUs (Intel Xeon)."]}